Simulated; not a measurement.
{"material": "Pbcn W₂C(101) on P-3m1 CaZn₂As₂(0001)", "family": "metals on semiconductors and insulators", "design": {"substrate": "CaZn2As2", "film": "W2C", "fit": 1}, "method": "One abrupt interface between two stoichiometric slabs in vacuum, at 0 K, with the film strained to the substrate. Indices are on the axes of each space group's standard setting. Each crystal was relaxed beforehand in r²SCAN+rVV10 in VASP. The learned potential PET-MAD ranked its faces and endings, and with D3 chose the arrangement, and but for magnetic metals and some other magnets set the film's thinning and inner displacements and each slab's far face, which DFT holds as they are. r²SCAN+rVV10 in our DFT code (PAW, 480 eV, dipole correction) relaxed up to 6 Å on each side of the interface, and the same atoms of each slab alone, for up to three pairs of endings. The values are those of the pair with the highest work of separation less the cost of its two cuts, which is the potential's less what the bare slabs gain in DFT. Band edges are those of the unstrained bulk crystals in HSE06, plus any spin–orbit shift from r²SCAN in VASP, lined up by the atoms' potentials in each slab's middle, and followed to the interface along any field there.", "check_against_measurements": {"summary": "The barriers were compared with published measurements on 249 pairs, whatever face was measured and with a pair's two barriers related by its measured gap, and were 0.45 eV off for electrons and 0.53 for holes (root mean square), with the largest misses on wide gaps. Their differences between two substrates under one metal beat predicting none, though for electrons only narrowly without the gaps of over 5 eV, but those between two metals on one substrate didn't: they were 0.44 eV off against 0.38, though 70% of those measured at 0.2 eV or more had the right sign. The works were compared with those of 62 pairs, mostly from liquid drops on ceramics or glass and then raised by 28% (the median by which the solid metals' calculated surface energies exceed their liquids' measured surface tensions), and were 0.76 J/m² too high on average, most of all on nitrides, SiC and diamond, and their differences were worse than predicting none (1.04 against 0.54 J/m²). The dipole is unchecked. Where two metals' barriers were calculated to differ by 0.65 eV or more, the measured difference was typically a third of that, so a ranking of metals is the calculation's, and may not hold in real contacts. The 25 electron barriers that were calculated at 0.6 eV or less, with 1.5 eV or more for holes, were 0.5 eV too low on average. About a fifth of the library was added after this comparison: most of its magnets, ordered alloys and semimetals, every crystal of over 24 atoms, and those with Pr, Nd or a noble gas. Eleven electron barriers with those metals, seven of them Cr's, were then 0.77 eV off, or 0.43 without Cr on BN, which was 2.2 eV too low. Three more were stopped unfinished.", "properties": {"electron barrier": {"bar": "missed, with an error in a change of substrate of 0.63 eV, against a bar of 0.40 and 1.31 for predicting no change", "least_change_taken_as_resolved": "0.65 eV"}, "hole barrier": {"bar": "missed, with an error in a change of substrate of 0.80 eV, against a bar of 0.40 and 1.71 for predicting no change", "least_change_taken_as_resolved": "0.8 eV"}}, "failed": {"a barrier's change between two metals on one substrate": "an error of 0.44 eV, against a bar of 0.40 and 0.38 for predicting no change", "work of separation": "an error in a change of 1.04 J/m², against a bar of 0.45 and 0.54 for predicting no change"}}, "known_limit": "Against measurements of liquid metals on crystals with a gap, this method's works of separation did worse than predicting no change. They are those of ideal, clean faces, and can be many times the measured ones, above all on diamond, SiC and nitrides.", "warnings": ["Nothing tests how far the two crystals would react in time, or whether this interface could be grown. Other faces, endings or oxygen contents can give very different values."], "caution": "Some of these results are doubtful; see the notes after them.", "substrate": {"formula": "CaZn2As2", "space_group": "P-3m1", "lattice_lengths_A": [4.134, 4.134, 6.963], "face": "(0001)", "cells_in_the_ending": 1, "outer_planes_before_relaxing": "Zn, As at 0.8 Å, Ca at 2.6 Å", "on_the_relaxed_bare_face": "each element's outermost atom lies at a depth of 0.0 Å for Zn, 0.4 Å for As and 2.3 Å for Ca", "hse06_gap_eV": 1.21, "r2scan_rvv10_gap_without_spin_orbit_coupling_eV": 0.89, "spin_orbit_coupling_included": true, "bare_ionisation_energy_eV": 4.57, "bare_electron_affinity_eV": 3.36}, "film": {"formula": "W2C", "space_group": "Pbcn", "lattice_lengths_A": [4.705, 6.063, 5.194], "face": "(101)", "cells_in_the_ending": 1, "outer_planes_before_relaxing": "W, W₂ at 1.2 Å, WC₂ at 1.5 Å, W at 1.7 Å (the cut goes through a plane of W₂, and leaves it partly filled, with W)", "on_the_relaxed_bare_face": "each element's outermost atom lies at a depth of 0.0 Å for W and 0.7 Å for C", "note": "The lattice lengths are the unstrained crystal's, and the bare levels the strained film's.", "bare_work_function_eV": 4.26}, "fit": "2 cells of W₂C(101) on 6 of CaZn₂As₂(0001), with [10-1] along [1-100], in 88.8 Å² and 204 atoms; the film is strained by +2.3% and +2.2% in the plane and −1.6% along its normal", "values": {"electron_barrier_eV": 0.83, "hole_barrier_eV": 0.38, "work_of_separation_J_per_m2": 2.48, "shortest_distance_across_A": 2.2, "interface_dipole_eV": 0.07}, "standard_errors": {"work_of_separation_J_per_m2": 0.13, "electron_barrier_eV": 0.09, "hole_barrier_eV": 0.09, "interface_dipole_eV": 0.2, "shortest_distance_across_A": 0.04}, "definitions": {"electron_barrier_eV": "The substrate's conduction edge less the Fermi level.", "hole_barrier_eV": "The Fermi level less the substrate's valence edge.", "work_of_separation_J_per_m2": "The energy to part the interface into two relaxed slabs, with the film still strained.", "shortest_distance_across_A": "The shortest distance between an atom of the substrate and one of the film.", "interface_dipole_eV": "How far joining raises the film's levels against the substrate's, from where a common vacuum level puts them.", "standard_errors": "Rough allowances for tied endings, a field in a slab, charge in r²SCAN's bands or a semimetal's gap on the k-mesh. They aren't statistical, and leave out the method's own error."}, "search": ["the learned potential PET-MAD, with D3's dispersion, relaxed 48 placings of 3 pairs of endings, and has a work of separation of 2.57 J/m² for this one", "CaZn₂As₂ ends, before relaxing and in one cell of its face, in Zn, As at 0.8 Å, Ca at 2.6 Å", "W₂C ends, before relaxing and in one cell of its face, in W, W₂ at 1.2 Å, WC₂ at 1.5 Å, W at 1.7 Å (the cut goes through a plane of W₂, and leaves it partly filled, with W)"], "other_endings": ["in the same DFT with W₂C ending in W₂, WC₂ at 0.4 Å, W at 0.6 Å, W₂ at 1.8 Å, which ranks 0.20 J/m² behind: electron barrier 0.65 eV, hole barrier 0.56 eV, dipole +0.47 eV and work of separation 2.21 J/m², with a bare work function of 4.48 eV for W₂C and C–Zn nearest across (its joined cell's furthest atom, of Zn, moved 0.69 Å)", "in the same DFT with W₂C ending in WC₂, W₂ at 0.5 Å, W₂ at 1.7 Å, WC₂ at 2.1 Å (the cut goes through a plane of W₂C₂, and leaves it partly filled, with WC₂), which ranks 0.57 J/m² behind: electron barrier 0.93 eV, hole barrier 0.28 eV, dipole +0.27 eV and work of separation 1.92 J/m², with a bare work function of 4.56 eV for W₂C and C–Zn nearest across (its joined cell's furthest atom, of Zn, moved 1.60 Å; less sure, for a rearranged joined cell)", "another pair of endings ties with the first, in this ranking or in the potential's alone, so its values could have come first"], "bonding": "shortest distance across 2.20 Å (C–Zn, the film's atom first); contacts within 1.17 times their covalent radii and 0.7 Å of both atoms' shortest: C–Zn 3.4 per nm² at 2.20–2.24 Å, W–As 9.0 per nm² at 2.37–2.92 Å, W–Zn 21.4 per nm² at 2.60–3.03 Å", "structure": {"cell_A": [[0.0, 7.16, 0.0], [-12.401, 0.0, 0.0], [0.0, 0.0, 51.84]], "symbols": "Zn As Ca As Zn Zn As Ca As Zn Zn As Ca As Zn Zn As Ca As Zn Zn As Ca As Zn Zn As Ca As Zn Zn As Ca As Zn Zn As Ca As Zn Zn As Ca As Zn Zn As Ca As Zn Zn As Ca As Zn Zn As Ca As Zn Zn As Ca As Zn Zn As Ca As Zn Zn As Ca As Zn Zn As Ca As Zn Zn As Ca As Zn Zn As Ca As Zn Zn As Ca As Zn Zn As Ca As Zn Zn As Ca As Zn Zn As Ca As Zn Zn As Ca As Zn Zn As Ca As Zn W C C W W W W C C W W W W C C W W W W C C W W W W C C W W W W C C W W W W C C W W W W C C W W W W C C W W W W C C W W W W C C W W W W C C W W W W C C W W W W C C W W W", "substrate_atoms": 120, "positions_from_the_learned_potential_A": [[-6.2, 1.19, 6.72], [-8.27, 2.39, 7.09], [-8.26, 0.0, 9.03], [-6.2, 1.19, 10.83], [-8.27, 2.39, 11.6], [-6.2, 1.19, 13.42], [-8.27, 2.39, 14.19], [-8.27, -0.0, 15.99], [-6.2, 1.19, 17.79], [-8.27, 2.39, 18.56], [-6.2, 1.19, 20.38], [-8.27, 2.39, 21.15], [-8.27, -0.0, 22.95], [-6.2, 1.19, 24.76], [-8.27, 2.39, 25.53], [-6.2, 1.19, 27.34], [-8.27, 2.4, 28.13], [-8.29, 0.01, 29.87], [-6.34, 1.15, 31.64], [-7.96, 2.72, 32.6], [-8.27, 4.77, 6.72], [-10.34, 5.97, 7.09], [-10.33, 3.58, 9.03], [-8.27, 4.77, 10.83], [-10.33, 5.97, 11.6], [-8.27, 4.77, 13.42], [-10.33, 5.97, 14.19], [-10.33, 3.58, 15.99], [-8.27, 4.77, 17.79], [-10.33, 5.97, 18.56], [-8.27, 4.77, 20.38], [-10.33, 5.97, 21.15], [-10.33, 3.58, 22.95], [-8.27, 4.77, 24.76], [-10.33, 5.97, 25.53], [-8.27, 4.77, 27.34], [-10.33, 5.96, 28.12], [-10.26, 3.63, 29.97], [-8.26, 5.03, 31.94], [-11.08, 6.73, 33.2], [-2.07, 1.19, 6.72], [-4.14, 2.39, 7.09], [-4.13, 0.0, 9.03], [-2.07, 1.19, 10.83], [-4.13, 2.39, 11.6], [-2.07, 1.19, 13.42], [-4.13, 2.39, 14.19], [-4.13, -0.0, 15.99], [-2.07, 1.19, 17.79], [-4.13, 2.39, 18.56], [-2.07, 1.19, 20.38], [-4.13, 2.39, 21.15], [-4.13, -0.0, 22.95], [-2.07, 1.19, 24.76], [-4.13, 2.39, 25.53], [-2.07, 1.19, 27.34], [-4.16, 2.39, 28.1], [-4.24, 7.14, 29.88], [-2.08, 1.07, 31.36], [-4.99, 2.9, 33.07], [-4.13, 4.77, 6.72], [-6.2, 5.97, 7.09], [-6.2, 3.58, 9.03], [-4.13, 4.77, 10.83], [-6.2, 5.97, 11.6], [-4.13, 4.77, 13.42], [-6.2, 5.97, 14.19], [-6.2, 3.58, 15.99], [-4.13, 4.77, 17.79], [-6.2, 5.97, 18.56], [-4.13, 4.77, 20.38], [-6.2, 5.97, 21.15], [-6.2, 3.58, 22.95], [-4.13, 4.77, 24.76], [-6.2, 5.97, 25.53], [-4.13, 4.77, 27.34], [-6.22, 5.96, 28.1], [-6.24, 3.61, 29.95], [-4.33, 4.84, 31.8], [-4.86, 0.15, 33.36], [-10.33, 1.19, 6.72], [-0.0, 2.39, 7.09], [-12.4, 0.0, 9.03], [-10.33, 1.19, 10.83], [0.0, 2.39, 11.6], [-10.33, 1.19, 13.42], [0.0, 2.39, 14.19], [0.0, 0.0, 15.99], [-10.33, 1.19, 17.79], [0.0, 2.39, 18.56], [-10.33, 1.19, 20.38], [0.0, 2.39, 21.15], [0.0, 0.0, 22.95], [-10.33, 1.19, 24.76], [0.0, 2.39, 25.53], [-10.33, 1.19, 27.34], [-12.37, 2.39, 28.12], [-12.3, 0.02, 29.91], [-10.14, 1.36, 31.9], [-11.35, 3.11, 33.2], [-12.4, 4.77, 6.72], [-2.07, 5.97, 7.09], [-2.06, 3.58, 9.03], [-0.0, 4.77, 10.83], [-2.07, 5.97, 11.6], [0.0, 4.77, 13.42], [-2.07, 5.97, 14.19], [-2.07, 3.58, 15.99], [0.0, 4.77, 17.79], [-2.07, 5.97, 18.56], [0.0, 4.77, 20.38], [-2.07, 5.97, 21.15], [-2.07, 3.58, 22.95], [0.0, 4.77, 24.76], [-2.07, 5.97, 25.53], [0.0, 4.77, 27.34], [-2.06, 5.96, 28.11], [-2.08, 3.5, 29.82], [-12.21, 4.87, 31.76], [-2.05, 5.55, 31.95], [-6.69, 6.76, 44.89], [-7.99, 1.17, 45.12], [-6.54, 4.69, 44.95], [-6.62, 2.68, 44.57], [-9.47, 2.38, 44.43], [-8.24, 4.69, 43.57], [-11.25, 4.79, 43.44], [-9.72, 6.2, 43.36], [-11.25, 2.64, 43.26], [-11.25, 0.47, 43.06], [-8.2, 0.45, 43.01], [-9.72, 2.82, 41.83], [-6.61, 2.79, 41.79], [-8.15, 4.27, 41.55], [-6.59, 0.67, 41.56], [-6.58, 5.71, 41.3], [-9.69, 5.72, 41.21], [-8.15, 0.81, 40.12], [-11.25, 0.81, 40.09], [-9.7, 2.27, 39.82], [-11.29, 5.85, 39.82], [-11.25, 3.73, 39.56], [-8.15, 3.73, 39.52], [-9.71, 5.97, 38.41], [-6.6, 6.01, 38.35], [-8.18, 0.29, 38.12], [-6.58, 3.87, 38.11], [-6.61, 1.74, 37.84], [-9.71, 1.76, 37.75], [-8.17, 3.97, 36.71], [-11.29, 4.01, 36.6], [-9.74, 5.44, 36.39], [-11.24, 1.87, 36.32], [-11.33, 6.89, 36.09], [-8.2, 6.9, 36.11], [-9.6, 2.0, 34.9], [-6.67, 1.98, 35.05], [-8.12, 3.44, 34.63], [-6.61, 7.05, 34.63], [-6.64, 4.95, 34.51], [-9.53, 4.96, 34.4], [-8.28, 0.05, 33.41], [-0.49, 6.76, 44.89], [-1.79, 1.17, 45.12], [-0.34, 4.69, 44.95], [-0.42, 2.68, 44.57], [-3.27, 2.38, 44.43], [-2.04, 4.69, 43.57], [-5.05, 4.79, 43.44], [-3.52, 6.2, 43.36], [-5.05, 2.64, 43.26], [-5.05, 0.47, 43.06], [-2.0, 0.45, 43.01], [-3.52, 2.82, 41.83], [-0.41, 2.79, 41.79], [-1.95, 4.27, 41.55], [-0.38, 0.67, 41.56], [-0.38, 5.71, 41.3], [-3.49, 5.72, 41.21], [-1.95, 0.81, 40.12], [-5.05, 0.81, 40.09], [-3.5, 2.27, 39.82], [-5.09, 5.85, 39.82], [-5.05, 3.73, 39.56], [-1.95, 3.73, 39.52], [-3.51, 5.97, 38.42], [-0.39, 6.0, 38.35], [-1.97, 0.29, 38.14], [-0.38, 3.87, 38.11], [-0.39, 1.75, 37.86], [-3.5, 1.74, 37.8], [-1.96, 4.02, 36.7], [-5.08, 4.02, 36.61], [-3.53, 5.46, 36.38], [-5.06, 1.85, 36.39], [-5.14, 6.86, 36.12], [-1.92, 6.85, 36.17], [-3.41, 2.13, 35.05], [-0.55, 2.08, 35.1], [-1.96, 3.57, 34.52], [-0.37, 0.04, 34.57], [-0.44, 5.04, 34.47], [-3.43, 5.03, 34.34], [-2.17, 0.38, 33.62]], "relaxed_positions_A": [[-6.2, 1.19, 6.72], [-8.27, 2.39, 7.09], [-8.26, 0.0, 9.03], [-6.2, 1.19, 10.83], [-8.27, 2.39, 11.6], [-6.2, 1.19, 13.42], [-8.27, 2.39, 14.19], [-8.27, 0.0, 15.99], [-6.2, 1.19, 17.79], [-8.27, 2.39, 18.56], [-6.2, 1.19, 20.38], [-8.27, 2.39, 21.15], [-8.27, 0.0, 22.95], [-6.2, 1.19, 24.76], [-8.27, 2.39, 25.53], [-6.2, 1.19, 27.34], [-8.27, 2.39, 28.12], [-8.28, -0.0, 29.87], [-6.33, 1.11, 31.61], [-7.97, 2.68, 32.65], [-8.27, 4.77, 6.72], [-10.34, 5.97, 7.09], [-10.33, 3.58, 9.03], [-8.27, 4.77, 10.83], [-10.33, 5.97, 11.6], [-8.27, 4.77, 13.42], [-10.33, 5.97, 14.19], [-10.33, 3.58, 15.99], [-8.27, 4.77, 17.79], [-10.33, 5.97, 18.56], [-8.27, 4.77, 20.38], [-10.33, 5.97, 21.15], [-10.33, 3.58, 22.95], [-8.27, 4.77, 24.76], [-10.33, 5.97, 25.53], [-8.27, 4.77, 27.34], [-10.32, 5.95, 28.11], [-10.26, 3.61, 29.99], [-8.14, 5.03, 32.02], [-11.12, 6.74, 33.2], [-2.07, 1.19, 6.72], [-4.14, 2.39, 7.09], [-4.13, 0.0, 9.03], [-2.07, 1.19, 10.83], [-4.13, 2.39, 11.6], [-2.07, 1.19, 13.42], [-4.13, 2.39, 14.19], [-4.13, 0.0, 15.99], [-2.07, 1.19, 17.79], [-4.13, 2.39, 18.56], [-2.07, 1.19, 20.38], [-4.13, 2.39, 21.15], [-4.13, 0.0, 22.95], [-2.07, 1.19, 24.76], [-4.13, 2.39, 25.53], [-2.07, 1.19, 27.34], [-4.15, 2.38, 28.1], [-4.22, 7.12, 29.9], [-2.04, 1.12, 31.38], [-5.04, 2.89, 33.11], [-4.13, 4.77, 6.72], [-6.2, 5.97, 7.09], [-6.2, 3.58, 9.03], [-4.13, 4.77, 10.83], [-6.2, 5.97, 11.6], [-4.13, 4.77, 13.42], [-6.2, 5.97, 14.19], [-6.2, 3.58, 15.99], [-4.13, 4.77, 17.79], [-6.2, 5.97, 18.56], [-4.13, 4.77, 20.38], [-6.2, 5.97, 21.15], [-6.2, 3.58, 22.95], [-4.13, 4.77, 24.76], [-6.2, 5.97, 25.53], [-4.13, 4.77, 27.34], [-6.21, 5.95, 28.09], [-6.22, 3.58, 29.96], [-4.33, 4.8, 31.81], [-4.87, 0.21, 33.4], [-10.33, 1.19, 6.72], [-0.0, 2.39, 7.09], [-12.4, 0.0, 9.03], [-10.33, 1.19, 10.83], [0.0, 2.39, 11.6], [-10.33, 1.19, 13.42], [0.0, 2.39, 14.19], [0.0, 0.0, 15.99], [-10.33, 1.19, 17.79], [0.0, 2.39, 18.56], [-10.33, 1.19, 20.38], [0.0, 2.39, 21.15], [0.0, 0.0, 22.95], [-10.33, 1.19, 24.76], [0.0, 2.39, 25.53], [-10.33, 1.19, 27.34], [-12.37, 2.39, 28.12], [-12.29, -0.0, 29.91], [-10.13, 1.32, 31.86], [-11.31, 3.09, 33.22], [-12.4, 4.77, 6.72], [-2.07, 5.97, 7.09], [-2.06, 3.58, 9.03], [-0.0, 4.77, 10.83], [-2.07, 5.97, 11.6], [0.0, 4.77, 13.42], [-2.07, 5.97, 14.19], [-2.07, 3.58, 15.99], [0.0, 4.77, 17.79], [-2.07, 5.97, 18.56], [0.0, 4.77, 20.38], [-2.07, 5.97, 21.15], [-2.07, 3.58, 22.95], [0.0, 4.77, 24.76], [-2.07, 5.97, 25.53], [0.0, 4.77, 27.34], [-2.06, 5.97, 28.1], [-2.07, 3.52, 29.8], [-12.24, 4.83, 31.75], [-2.06, 5.55, 31.98], [-6.7, 6.75, 44.94], [-7.99, 1.16, 45.17], [-6.54, 4.69, 45.01], [-6.62, 2.67, 44.63], [-9.47, 2.38, 44.49], [-8.24, 4.69, 43.62], [-11.25, 4.79, 43.5], [-9.73, 6.2, 43.42], [-11.25, 2.63, 43.31], [-11.26, 0.46, 43.11], [-8.21, 0.44, 43.06], [-9.72, 2.81, 41.89], [-6.62, 2.78, 41.84], [-8.16, 4.27, 41.6], [-6.59, 0.67, 41.61], [-6.58, 5.71, 41.35], [-9.7, 5.71, 41.27], [-8.16, 0.8, 40.18], [-11.25, 0.8, 40.14], [-9.71, 2.26, 39.87], [-11.29, 5.84, 39.88], [-11.25, 3.73, 39.61], [-8.16, 3.73, 39.58], [-9.7, 6.0, 38.45], [-6.61, 6.01, 38.41], [-8.19, 0.31, 38.16], [-6.58, 3.89, 38.16], [-6.63, 1.77, 37.89], [-9.73, 1.76, 37.81], [-8.21, 4.0, 36.76], [-11.29, 4.03, 36.68], [-9.77, 5.48, 36.43], [-11.26, 1.88, 36.38], [-11.4, 6.89, 36.12], [-8.22, 6.93, 36.13], [-9.63, 2.07, 35.03], [-6.7, 2.04, 35.14], [-8.14, 3.49, 34.7], [-6.65, 7.12, 34.66], [-6.69, 4.99, 34.55], [-9.55, 4.98, 34.45], [-8.3, 0.05, 33.43], [-0.5, 6.75, 44.94], [-1.79, 1.16, 45.17], [-0.34, 4.69, 45.01], [-0.42, 2.67, 44.63], [-3.27, 2.38, 44.49], [-2.04, 4.69, 43.62], [-5.05, 4.79, 43.5], [-3.53, 6.2, 43.42], [-5.05, 2.63, 43.31], [-5.06, 0.46, 43.11], [-2.01, 0.44, 43.06], [-3.52, 2.81, 41.89], [-0.42, 2.78, 41.84], [-1.96, 4.27, 41.6], [-0.39, 0.67, 41.61], [-0.38, 5.71, 41.35], [-3.5, 5.71, 41.27], [-1.96, 0.8, 40.18], [-5.05, 0.8, 40.14], [-3.5, 2.26, 39.87], [-5.09, 5.84, 39.88], [-5.05, 3.73, 39.61], [-1.96, 3.73, 39.58], [-3.52, 6.0, 38.46], [-0.41, 6.01, 38.43], [-1.98, 0.32, 38.17], [-0.38, 3.88, 38.16], [-0.39, 1.75, 37.87], [-3.51, 1.77, 37.83], [-1.98, 4.06, 36.74], [-5.08, 4.04, 36.68], [-3.55, 5.49, 36.4], [-5.07, 1.87, 36.44], [-5.16, 6.88, 36.12], [-1.95, 6.89, 36.19], [-3.43, 2.14, 35.09], [-0.54, 2.12, 35.13], [-1.99, 3.59, 34.55], [-0.42, 0.04, 34.58], [-0.44, 5.02, 34.49], [-3.41, 5.12, 34.35], [-2.2, 0.39, 33.62]], "largest_force_eV_per_A": 0.056}, "notes_on_the_results": {"warnings": ["The joined cell has rearranged, moving an atom of Zn in CaZn₂As₂ by 2.1 Å, and another search could end elsewhere.", "The crystals have begun to react or mix, and the values include that. These atoms have lost at least half of their shortest bonds to their own crystal, and are bonded to the other: 2 As of CaZn₂As₂ (from Zn to W)."]}, "run_times": ["structure search with the learned potential PET-MAD and D3 (204 atoms): 597 s on 16 vCPUs (AMD EPYC).", "r²SCAN+rVV10 potentials and edges of a bulk crystal in our DFT code (5 atoms): 8 s on 16 vCPUs (Intel Xeon).", "HSE06 band edges of a bulk crystal in our DFT code (5 atoms): 12 s on 16 vCPUs (Intel Xeon).", "r²SCAN+rVV10 relaxation of a slab in our DFT code, 7 runs (84 to 204 atoms): 83 to 2,275 s each on 16 vCPUs (Intel Xeon).", "r²SCAN+rVV10 single point of a slab in our DFT code, 4 runs (120 to 204 atoms): 254 to 1,147 s each on 60 vCPUs (AMD EPYC, Intel Xeon).", "r²SCAN+rVV10 single point of a slab in our DFT code, 3 runs (84 atoms): 57 to 154 s each on 16 vCPUs (AMD EPYC, Intel Xeon)."]}